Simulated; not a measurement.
{"series": "Adsorption of the hydrides of Ge, As, Se and Br on bare bixbyite Y₂O₃(111)", "what_changes": "the element", "about": "These values are gathered from the members' own records, and the series may have further members that aren't given here. A pair of members is compared in the methods that have both. The methods disagree on it if two put it in opposite orders, each by more than any stated margin, and it's otherwise too close to tell if one is within that margin. Signs are counted likewise. A percentage is null where the mean size is within the margin. Agreement between methods doesn't show that they're right.", "quantities": [{"quantity": "adsorption energy, in eV", "methods_and_checks": ["Plane-wave PAW DFT, with one adsorbate in a periodic slab's cell. A learned potential proposed the poses, r²SCAN+rVV10 relaxed the best, and the other functionals took its lowest structure, which they relaxed again on metals and left as it was elsewhere, so another form may be lower in them. Each value is for the lowest structure found in which the adsorbate stays whole, counted from the clean slab and the free adsorbate, and is negative for binding. A member that reacted in every start, or in effect in its lowest structure, is missing. Reactions weren't searched for and no barrier was calculated, so a member with no remark on a lower product may be only metastable too. Members can also differ in their cell, as each one's coverage shows, and unlike surfaces in their slab's thickness and in how fully they're ended."], "members": [{"member": "GeH4", "note": "0.5 per nm²; H partly bonded to the surface's Y at 2.66 Å; its class is unchecked against measurements", "r²SCAN+rVV10": -0.46, "rev-vdW-DF2": -0.38, "RPBE-D3": -0.42, "HSE06-D3": -0.54, "ωB97M-V": -0.47}, {"member": "AsH3", "note": "0.5 per nm²; As bonded to the surface's Y at 3.17 Å; the search also met a lower product of a reaction, at -1.89 eV in r²SCAN+rVV10; its class is unchecked against measurements", "r²SCAN+rVV10": -0.58, "rev-vdW-DF2": -0.48, "RPBE-D3": -0.52, "HSE06-D3": -0.7, "ωB97M-V": -0.59}, {"member": "HBr", "note": "0.5 per nm²; Br bonded to the surface's Y at 3.25 Å; the search also met a lower product of a reaction, at -3.66 eV in r²SCAN+rVV10; its class is unchecked against measurements", "r²SCAN+rVV10": -0.52, "rev-vdW-DF2": -0.45, "RPBE-D3": -0.38, "HSE06-D3": -0.55, "ωB97M-V": -0.52}], "agreement": {"margin": 0.05, "all methods": {"on_each_member's_sign": {"agree": 3, "disagree": 0}, "on_each_pair's_order": {"agree": 1, "disagree": 0, "too_close_to_tell": 2}}, "rev-vdW-DF2 against r²SCAN+rVV10": {"on_each_member's_sign": {"agree": 3, "disagree": 0}, "on_each_pair's_order": {"agree": 2, "disagree": 0, "too_close_to_tell": 1}, "mean_difference": 0.0833, "mean_absolute_difference_as_percent_of_the_mean_size": 16.0, "mean_absolute_difference_in_changes_between_members_as_percent_of_their_mean_size": 25.0}, "RPBE-D3 against r²SCAN+rVV10": {"on_each_member's_sign": {"agree": 3, "disagree": 0}, "on_each_pair's_order": {"agree": 2, "disagree": 0, "too_close_to_tell": 1}, "mean_difference": 0.08, "mean_absolute_difference_as_percent_of_the_mean_size": 15.4, "mean_absolute_difference_in_changes_between_members_as_percent_of_their_mean_size": 83.3}, "HSE06-D3 against r²SCAN+rVV10": {"on_each_member's_sign": {"agree": 3, "disagree": 0}, "on_each_pair's_order": {"agree": 2, "disagree": 0, "too_close_to_tell": 1}, "mean_difference": -0.0767, "mean_absolute_difference_as_percent_of_the_mean_size": 14.7, "mean_absolute_difference_in_changes_between_members_as_percent_of_their_mean_size": 75.0}, "ωB97M-V against r²SCAN+rVV10": {"on_each_member's_sign": {"agree": 3, "disagree": 0}, "on_each_pair's_order": {"agree": 2, "disagree": 0, "too_close_to_tell": 1}, "mean_difference": -0.00667, "mean_absolute_difference_as_percent_of_the_mean_size": 1.3, "mean_absolute_difference_in_changes_between_members_as_percent_of_their_mean_size": 8.3}}}]}